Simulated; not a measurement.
{"material": "Pm-3m ZrRh₃(100) on C2/m Al₂O₃(100)", "family": "metals on semiconductors and insulators", "design": {"substrate": "Al2O3 C2/m", "film": "ZrRh3", "fit": 1}, "method": "One abrupt interface between two stoichiometric slabs in vacuum, at 0 K, with the film strained to the substrate. Indices are on the axes of each space group's standard setting. Each crystal was relaxed beforehand in r²SCAN+rVV10 in VASP. The learned potential PET-MAD ranked its faces and endings, and with D3 chose the arrangement, and but for magnetic metals and some other magnets set the film's thinning and inner displacements and each slab's far face, which DFT holds as they are. r²SCAN+rVV10 in our DFT code (PAW, 480 eV, dipole correction) relaxed up to 6 Å on each side of the interface, and the same atoms of each slab alone, for up to three pairs of endings. The values are those of the pair with the highest work of separation less the cost of its two cuts, which is the potential's less what the bare slabs gain in DFT. Band edges are those of the unstrained bulk crystals in HSE06, plus any spin–orbit shift from r²SCAN in VASP, lined up by the atoms' potentials in each slab's middle, and followed to the interface along any field there.", "check_against_measurements": {"summary": "The barriers were compared with published measurements on 249 pairs, whatever face was measured and with a pair's two barriers related by its measured gap, and were 0.45 eV off for electrons and 0.53 for holes (root mean square), with the largest misses on wide gaps. Their differences between two substrates under one metal beat predicting none, though for electrons only narrowly without the gaps of over 5 eV, but those between two metals on one substrate didn't: they were 0.44 eV off against 0.38, though 70% of those measured at 0.2 eV or more had the right sign. The works were compared with those of 62 pairs, mostly from liquid drops on ceramics or glass and then raised by 28% (the median by which the solid metals' calculated surface energies exceed their liquids' measured surface tensions), and were 0.76 J/m² too high on average, most of all on nitrides, SiC and diamond, and their differences were worse than predicting none (1.04 against 0.54 J/m²). The dipole is unchecked. Where two metals' barriers were calculated to differ by 0.65 eV or more, the measured difference was typically a third of that, so a ranking of metals is the calculation's, and may not hold in real contacts. The 25 electron barriers that were calculated at 0.6 eV or less, with 1.5 eV or more for holes, were 0.5 eV too low on average. About a fifth of the library was added after this comparison: most of its magnets, ordered alloys and semimetals, every crystal of over 24 atoms, and those with Pr, Nd or a noble gas. Eleven electron barriers with those metals, seven of them Cr's, were then 0.77 eV off, or 0.43 without Cr on BN, which was 2.2 eV too low. Three more were stopped unfinished.", "properties": {"electron barrier": {"bar": "missed, with an error in a change of substrate of 0.63 eV, against a bar of 0.40 and 1.31 for predicting no change", "least_change_taken_as_resolved": "0.65 eV"}, "hole barrier": {"bar": "missed, with an error in a change of substrate of 0.80 eV, against a bar of 0.40 and 1.71 for predicting no change", "least_change_taken_as_resolved": "0.8 eV"}}, "failed": {"a barrier's change between two metals on one substrate": "an error of 0.44 eV, against a bar of 0.40 and 0.38 for predicting no change", "work of separation": "an error in a change of 1.04 J/m², against a bar of 0.45 and 0.54 for predicting no change"}}, "known_limit": "Against measurements of liquid metals on crystals with a gap, this method's works of separation did worse than predicting no change. They are those of ideal, clean faces, and can be many times the measured ones, above all on diamond, SiC and nitrides. Our DFT code often warns that a k-mesh, which is shifted off Γ, lacks the crystal's symmetry. For 107 bulk crystals with that warning, the HSE06 gaps were within 0.1 eV of VASP's. Its effect on the slabs is untested.", "warnings": ["Nothing tests how far the two crystals would react in time, or whether this interface could be grown. Other faces, endings or oxygen contents can give very different values."], "substrate": {"formula": "Al2O3", "space_group": "C2/m", "lattice_lengths_A": [11.754, 2.903, 5.61], "face": "(100)", "cells_in_the_ending": 1, "outer_planes_before_relaxing": "AlO₂, Al at 0.9 Å, O₂ at 2.0 Å", "on_the_relaxed_bare_face": "each element's outermost atom lies at a depth of 0.0 Å for O and 0.3 Å for Al", "hse06_gap_eV": 6.64, "r2scan_rvv10_gap_without_spin_orbit_coupling_eV": 5.57, "spin_orbit_coupling_included": false, "bare_ionisation_energy_eV": 7.94, "bare_electron_affinity_eV": 1.3}, "film": {"formula": "ZrRh3", "space_group": "Pm-3m", "lattice_lengths_A": [3.922, 3.922, 3.922], "face": "(100)", "cells_in_the_ending": 1, "outer_planes_before_relaxing": "ZrRh, Rh₂ at 2.0 Å", "on_the_relaxed_bare_face": "each element's outermost atom lies at a depth of 0.0 Å for Rh and 0.1 Å for Zr", "note": "The lattice lengths are the unstrained crystal's, and the bare levels the strained film's.", "bare_work_function_eV": 4.55}, "fit": "2 cells of ZrRh₃(100) on 2 of Al₂O₃(100), with [01-1] along [001], in 32.6 Å² and 104 atoms; the film is strained by +4.7% and +1.1% in the plane and −2.8% along its normal", "values": {"electron_barrier_eV": 1.77, "hole_barrier_eV": 4.87, "work_of_separation_J_per_m2": 1.51, "shortest_distance_across_A": 2.25, "interface_dipole_eV": 1.48}, "standard_errors": {}, "definitions": {"electron_barrier_eV": "The substrate's conduction edge less the Fermi level.", "hole_barrier_eV": "The Fermi level less the substrate's valence edge.", "work_of_separation_J_per_m2": "The energy to part the interface into two relaxed slabs, with the film still strained.", "shortest_distance_across_A": "The shortest distance between an atom of the substrate and one of the film.", "interface_dipole_eV": "How far joining raises the film's levels against the substrate's, from where a common vacuum level puts them."}, "search": ["the learned potential PET-MAD, with D3's dispersion, relaxed 32 placings of 2 pairs of endings, and has a work of separation of 1.71 J/m² for this one", "Al₂O₃ ends, before relaxing and in one cell of its face, in AlO₂, Al at 0.9 Å, O₂ at 2.0 Å", "ZrRh₃ ends, before relaxing and in one cell of its face, in ZrRh, Rh₂ at 2.0 Å"], "other_endings": ["in the same DFT with ZrRh₃ ending in Rh₂, ZrRh at 2.0 Å, which ranks 0.39 J/m² behind: electron barrier 2.11 eV, hole barrier 4.53 eV, dipole +1.39 eV and work of separation 1.10 J/m², with a bare work function of 4.80 eV for ZrRh₃ and Rh–O nearest across (its joined cell's furthest atom, of O, moved 0.09 Å)"], "bonding": "shortest distance across 2.25 Å (Rh–O, the film's atom first); contacts within 1.17 times their covalent radii and 0.7 Å of both atoms' shortest: Rh–O 6.1 per nm² at 2.25–2.26 Å, Zr–O 6.1 per nm² at 2.32–2.33 Å, Rh–Al 6.1 per nm² at 2.95 Å", "structure": {"cell_A": [[0.0, 5.61, 0.0], [-5.806, 0.0, 0.0], [0.0, 0.0, 46.08]], "symbols": "O O Al Al O O Al Al O O O O Al Al O O Al Al O O O O Al Al O O Al Al O O O O Al Al O O Al Al O O O O Al Al O O Al Al O O O O Al Al O O Al Al O O O O Al Al O O Al Al O O O O Al Al O O Al Al O O Rh Rh Zr Rh Rh Rh Zr Rh Rh Rh Zr Rh Rh Rh Zr Rh Rh Rh Zr Rh Rh Rh Zr Rh", "substrate_atoms": 80, "positions_from_the_learned_potential_A": [[-1.45, 1.14, 6.75], [-1.45, 4.31, 6.77], [-2.9, 5.53, 7.01], [-1.45, 2.72, 7.59], [-2.9, 2.7, 8.6], [-2.9, 5.56, 8.83], [-1.45, 5.52, 9.79], [-2.9, 2.8, 10.48], [-1.45, 3.97, 10.58], [-1.45, 1.45, 10.68], [-2.9, 2.64, 12.43], [-0.0, 0.11, 12.56], [-1.45, 1.28, 12.6], [-2.9, 4.16, 13.37], [-1.45, 4.11, 14.35], [-1.45, 1.41, 14.46], [-2.9, 1.36, 15.44], [-1.45, 4.23, 16.21], [-2.9, 5.41, 16.25], [-0.0, 2.88, 16.38], [-1.45, 4.06, 18.13], [-1.45, 1.53, 18.26], [-2.9, 2.71, 18.3], [-1.45, 5.59, 19.07], [-2.9, 5.54, 20.05], [-2.9, 2.83, 20.16], [-1.45, 2.78, 21.14], [-2.9, 0.05, 21.91], [-1.45, 1.23, 21.95], [-1.45, 4.31, 22.08], [-2.9, 5.48, 23.86], [-5.8, 2.96, 23.98], [-1.45, 4.13, 23.98], [-2.9, 1.4, 24.78], [-1.45, 1.37, 25.78], [-1.45, 4.23, 25.87], [-5.8, 4.2, 26.83], [-1.45, 1.39, 27.67], [-5.8, 2.63, 27.64], [-5.8, 0.1, 27.78], [-4.35, 1.14, 6.75], [-4.35, 4.31, 6.77], [-5.81, 5.53, 7.01], [-4.35, 2.72, 7.59], [-5.81, 2.7, 8.6], [-5.8, 5.56, 8.83], [-4.35, 5.52, 9.79], [-5.8, 2.8, 10.48], [-4.35, 3.97, 10.58], [-4.35, 1.45, 10.68], [-5.81, 2.64, 12.43], [-2.9, 0.11, 12.56], [-4.35, 1.28, 12.6], [0.0, 4.16, 13.37], [-4.35, 4.11, 14.35], [-4.35, 1.41, 14.46], [0.0, 1.36, 15.44], [-4.35, 4.23, 16.21], [0.0, 5.41, 16.25], [-2.9, 2.88, 16.38], [-4.35, 4.06, 18.13], [-4.35, 1.53, 18.26], [0.0, 2.71, 18.3], [-4.35, 5.59, 19.07], [0.0, 5.54, 20.05], [0.0, 2.83, 20.16], [-4.35, 2.78, 21.14], [0.0, 0.05, 21.91], [-4.35, 1.23, 21.95], [-4.35, 4.31, 22.08], [-5.81, 5.48, 23.86], [-2.9, 2.95, 23.98], [-4.35, 4.13, 23.98], [-5.8, 1.4, 24.78], [-4.35, 1.37, 25.78], [-4.35, 4.23, 25.87], [-2.9, 4.21, 26.83], [-4.35, 1.39, 27.67], [-2.9, 2.69, 27.76], [-2.9, 0.15, 27.66], [-1.45, 4.2, 39.33], [-1.45, 1.4, 39.33], [-2.9, 2.8, 37.56], [-0.0, 2.8, 37.59], [-1.45, 4.2, 35.66], [-1.45, 1.4, 35.66], [-2.9, 2.79, 33.79], [-5.8, 2.8, 33.76], [-1.45, 4.2, 31.85], [-1.45, 1.4, 31.87], [-2.9, 2.89, 30.07], [-0.0, 2.65, 29.9], [-4.35, 1.4, 39.33], [-4.36, 4.2, 39.33], [-5.81, 5.61, 37.56], [-2.9, 5.61, 37.59], [-4.36, 1.4, 35.66], [-4.36, 4.2, 35.66], [-0.0, 0.01, 33.79], [-2.9, 5.6, 33.76], [-4.35, 1.4, 31.87], [-4.36, 4.2, 31.86], [-5.8, 5.52, 30.08], [-2.91, 0.14, 29.91]], "relaxed_positions_A": [[-1.45, 1.14, 6.75], [-1.45, 4.31, 6.77], [-2.9, 5.53, 7.01], [-1.45, 2.72, 7.59], [-2.9, 2.7, 8.6], [-2.9, 5.56, 8.83], [-1.45, 5.52, 9.79], [-2.9, 2.8, 10.48], [-1.45, 3.97, 10.58], [-1.45, 1.45, 10.68], [-2.9, 2.64, 12.43], [0.0, 0.11, 12.56], [-1.45, 1.28, 12.6], [-2.9, 4.16, 13.37], [-1.45, 4.11, 14.35], [-1.45, 1.41, 14.46], [-2.9, 1.36, 15.44], [-1.45, 4.23, 16.21], [-2.9, 5.41, 16.25], [0.0, 2.88, 16.38], [-1.45, 4.06, 18.13], [-1.45, 1.53, 18.26], [-2.9, 2.71, 18.3], [-1.45, 5.59, 19.07], [-2.9, 5.54, 20.05], [-2.9, 2.83, 20.16], [-1.45, 2.78, 21.14], [-2.9, 0.05, 21.91], [-1.45, 1.23, 21.95], [-1.45, 4.31, 22.08], [-2.9, 5.48, 23.84], [-5.81, 2.95, 23.96], [-1.45, 4.13, 24.0], [-2.9, 1.4, 24.79], [-1.45, 1.37, 25.77], [-1.45, 4.23, 25.86], [-5.81, 4.2, 26.84], [-1.45, 1.4, 27.67], [-5.81, 2.63, 27.62], [-5.81, 0.1, 27.78], [-4.35, 1.14, 6.75], [-4.35, 4.31, 6.77], [-5.81, 5.53, 7.01], [-4.35, 2.72, 7.59], [-5.81, 2.7, 8.6], [-5.8, 5.56, 8.83], [-4.35, 5.52, 9.79], [-5.8, 2.8, 10.48], [-4.35, 3.97, 10.58], [-4.35, 1.45, 10.68], [-5.81, 2.64, 12.43], [-2.9, 0.11, 12.56], [-4.35, 1.28, 12.6], [0.0, 4.16, 13.37], [-4.35, 4.11, 14.35], [-4.35, 1.41, 14.46], [0.0, 1.36, 15.44], [-4.35, 4.23, 16.21], [0.0, 5.41, 16.25], [-2.9, 2.88, 16.38], [-4.35, 4.06, 18.13], [-4.35, 1.53, 18.26], [0.0, 2.71, 18.3], [-4.35, 5.59, 19.07], [0.0, 5.54, 20.05], [0.0, 2.83, 20.16], [-4.35, 2.78, 21.14], [0.0, 0.05, 21.91], [-4.35, 1.23, 21.95], [-4.35, 4.31, 22.08], [-5.81, 5.49, 23.84], [-2.9, 2.95, 23.96], [-4.35, 4.12, 24.0], [-5.81, 1.41, 24.79], [-4.35, 1.37, 25.77], [-4.35, 4.23, 25.86], [-2.9, 4.22, 26.84], [-4.36, 1.4, 27.67], [-2.9, 2.7, 27.76], [-2.9, 0.17, 27.65], [-1.45, 4.2, 39.34], [-1.45, 1.4, 39.34], [-2.9, 2.8, 37.57], [-0.0, 2.8, 37.6], [-1.45, 4.21, 35.67], [-1.45, 1.4, 35.67], [-2.9, 2.8, 33.78], [-5.81, 2.8, 33.8], [-1.45, 4.2, 31.84], [-1.45, 1.4, 31.86], [-2.9, 2.86, 30.09], [-0.0, 2.69, 29.88], [-4.35, 1.4, 39.34], [-4.36, 4.2, 39.34], [-5.8, 5.61, 37.57], [-2.9, 5.61, 37.6], [-4.36, 1.4, 35.67], [-4.36, 4.21, 35.67], [-0.0, -0.0, 33.78], [-2.9, 5.61, 33.8], [-4.36, 1.4, 31.86], [-4.36, 4.2, 31.84], [-5.81, 5.55, 30.09], [-2.9, 0.1, 29.89]], "largest_force_eV_per_A": 0.068}, "run_times": ["structure search with the learned potential PET-MAD and D3 (104 atoms): 277 s on 16 vCPUs (AMD EPYC).", "r²SCAN+rVV10 potentials and edges of a bulk crystal in our DFT code (10 atoms): 5 s on 16 vCPUs (Intel Xeon).", "HSE06 band edges of a bulk crystal in our DFT code (10 atoms): 27 s on 16 vCPUs (Intel Xeon).", "r²SCAN+rVV10 relaxation of a slab in our DFT code, 5 runs (24 to 104 atoms): 45 to 518 s each on 16 vCPUs (AMD EPYC, Intel Xeon).", "r²SCAN+rVV10 single point of a slab in our DFT code, 5 runs (24 to 104 atoms): 17 to 171 s each on 16 vCPUs (AMD EPYC)."]}